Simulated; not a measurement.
{"property": "how strain changes a point defect's energies", "host": "α-Al2O3", "formula": "Al2O3", "defect": "La on a site of Al paired with an interstitial O", "symbol": "La_Al–O_i", "method": "Plane-wave PAW DFT, in a supercell of 190 sites with one k-point away from Γ, Gaussian smearing of 0.01 eV and no symmetry, at 0 K and without vibrations, dispersion or spin–orbit coupling. Each charge starts from its own lowest site, structure and spin, which a search of many sites, rebonded shapes and random moves had found in r²SCAN and HSE06, without strain and with an older build. HSE06 relaxed the atoms to 0.005 eV/Å without strain, and to 0.01 at each strain of the series. DD-r²SCAN and r²SCAN each moved the atoms again, without strain. Each method has its own lattice and elastic constants, and its cutoff's middle is 510 eV in HSE06, 570 eV in DD-r²SCAN and 570 eV in r²SCAN. DD-r²SCAN is a dielectric-dependent global hybrid on r²SCAN, whose 32.2% of exact exchange is the inverse of r²SCAN's optical permittivity. G₀W₀ gives only the slope of the host's gap, on r²SCAN's orbitals and lattice and among 4×4×4 k-points. Each relaxed cell was searched for lower electronic states, with an open shell's net spin held. A strained one starts from the unstrained structure and magnetic order, so another form may come lower under strain. Dipoles come from the stress less the perfect supercell's, averaged over the defect's own symmetry. Charged formation energies have Kumagai and Oba's correction, with r²SCAN's static permittivity and its slope in the strain. Their dipoles take the band edge's own slope, in place of the program's estimated offset.", "known_error": "Against measurements, and as a share of their mean size, HSE06 missed the volumes of 12 dopants in Si, Ge, GaAs and diamond by 20% on average, the pressure shifts of 16 levels in Si, Ge, GaAs and InP by 19%, and the traceless dipoles of 6 defects in Si and diamond by 26%, with every clear sign right. Most of those levels' shifts are largely the band's own. No other host was checked, and so no oxide or nitride.", "definitions": "Strain and stress are positive in tension. The conventional cell's a lies along x and its b in the plane of x and y, and tensors are listed as xx, yy, zz, yz, xz and xy. The elastic dipole is minus the formation energy's slope in the strain, with the atoms' chemical potentials fixed. The relaxation volume is that energy's slope in the pressure, where 1 Å³ is 6.24 meV/GPa. It's the crystal's change of volume at a fixed number of sites. An atom's listed neighbours are only its nearest, and may leave out bonds that are over about a tenth longer. A charged defect's values depend on where its electrons go, and have the Fermi level tied to the valence band's top unless they name the conduction band. Where a strain splits either edge, dipoles and slopes take its mean, while the series takes the highest valence state and the lowest conduction one. Under biaxial strain the crystal is a film on the named plane with a free face, and under uniaxial stress a bar along the named direction with free sides, both by linear elasticity. Slopes are for the printed orientation under each equivalent plane or direction. The series takes at each sign the one that lowers the energy most, as if the defect could turn. Each charge is oriented and turned by itself, so the difference of two charges' printed slopes needn't be a level's. The values hold only for the printed form and its copies under the host's symmetry. Any form on an unlike site or along an unlike bond wasn't strained, though it can lie close in energy and have slopes of the other sign.", "notes": ["By the search it can also take the charge +2, at which it wasn't strained.", "All the methods share a supercell and k-point that needn't have the host's symmetry. Where an unpaired electron has nearly equal orbitals to choose from, that can pick one or turn the dipole."], "host_crystal": {"space_group": "R-3c", "a_b_c_Å": {"HSE06": [4.753, 4.753, 12.98], "DD-r²SCAN": [4.719, 4.719, 12.89], "r²SCAN": [4.759, 4.759, 12.996]}, "volume_per_atom_Å3": {"HSE06": 8.46, "DD-r²SCAN": 8.29, "r²SCAN": 8.5}, "bulk_modulus_GPa": {"HSE06": 258, "DD-r²SCAN": 277, "r²SCAN": 255}, "elastic_constants_in_HSE06_GPa": {"C11": 500, "C12": 166, "C13": 121, "C14": 21, "C24": -21, "C33": 503, "C44": 150, "C56": 21, "C66": 167}, "band_gap_eV": {"HSE06": 8.17, "DD-r²SCAN": 10.51, "r²SCAN": 7.15}, "gap_under_pressure_meV_per_GPa": {"HSE06": 51.3, "DD-r²SCAN": 50.2, "r²SCAN": 49.6, "G₀W₀": 56.8}, "dipole_to_add_per_unit_charge_for_the_conduction_band_in_HSE06_eV": [17.6, 17.6, 5.3, 0.0, 0.0, 0.0]}, "states": [{"charge": 1, "net_spin_μB": 1, "structure_in_HSE06": {"point_group_within_0.04_Å": "1", "in_words": "One La has 3 O at 2.11 to 2.15 Å, 7 O at 2.52 to 2.81 Å and 1 Al at 3.02 Å, and lies 0.62 Å from a site of Al, which in the perfect crystal has 6 neighbours at a mean 1.91 Å. One O has 1 O at 1.30 Å and 1 Al at 1.89 Å, and lies 0.52 Å from a site of O, which in the perfect crystal has 4 neighbours at a mean 1.91 Å. One O lies between the sites, with 1 O at 1.30 Å and 1 Al at 1.79 Å. The host's other largest moves are O by 0.50 Å, O by 0.48 Å, O by 0.45 Å and Al by 0.35 Å. The largest moments, in μB, are 0.46 on O and 0.30 on O.", "nearest_atoms_Å": ["O -0.28 0.62 -0.84", "O 0.91 0.32 -0.38", "La -0.63 -0.94 1.22", "Al 2.07 0.41 -1.74", "Al -0.76 2.09 0.24", "O -1.74 -2.73 1.46", "O -1.57 0.97 1.51", "O 1.50 -1.06 1.48", "O -2.12 -0.98 -0.81", "O 0.20 -2.18 -0.80", "O -2.19 -0.84 3.49", "O 0.12 -2.38 3.50", "O 0.29 0.40 3.52", "Al -3.03 -2.37 0.07"]}, "Bader_charges_and_volumes_in_HSE06": "La +2.11 e and 14.6 Å³; O -0.62 e and 8.7 Å³; O -0.45 e and 8.0 Å³; the perfect host's Al +2.59 e and 3.1 Å³; the perfect host's O -1.72 e and 12.0 Å³", "elastic_dipole_eV": {"HSE06": [50.4, 43.3, 37.3, 4.0, -4.1, -3.9], "DD-r²SCAN": [54.1, 46.4, 39.5, 4.2, -4.5, -4.0], "r²SCAN": [50.6, 43.3, 37.4, 3.6, -3.5, -4.0]}, "relaxation_volume_Å3": {"HSE06": 27.0, "DD-r²SCAN": 26.9, "r²SCAN": 27.3}, "relaxation_volume_with_the_Fermi_level_at_the_conduction_band_Å3": {"HSE06": 35.2, "DD-r²SCAN": 34.9, "r²SCAN": 35.3}, "slopes_of_the_formation_energy": {"meV_per_%_of_biaxial_strain": {"(0 0 1)": {"HSE06": -757, "DD-r²SCAN": -814, "r²SCAN": -762}}, "meV_per_%_of_strain_under_uniaxial_stress": {"[1 0 0]": {"HSE06": -304, "DD-r²SCAN": -329, "r²SCAN": -309}, "[0 1 0]": {"HSE06": -284, "DD-r²SCAN": -303, "r²SCAN": -288}, "[1 1 0]": {"HSE06": -209, "DD-r²SCAN": -229, "r²SCAN": -210}}}}, {"charge": 0, "net_spin_μB": 0, "structure_in_HSE06": {"point_group_within_0.1_Å": "1", "in_words": "One La has 3 O at 2.15 to 2.17 Å, 4 O at 2.37 to 2.50 Å, 3 O at 2.88 to 2.93 Å and 5 Al at 3.02 to 3.11 Å, and lies 0.51 Å from a site of Al, which in the perfect crystal has 6 neighbours at a mean 1.91 Å. One O has 1 O at 1.40 Å and 2 Al at 1.83 to 1.97 Å, and lies 0.57 Å from a site of O, which in the perfect crystal has 4 neighbours at a mean 1.91 Å. One O lies between the sites, with 1 O at 1.40 Å and 1 Al at 1.73 Å. The host's other largest moves are O by 0.50 Å, O by 0.46 Å and O by 0.45 Å.", "nearest_atoms_Å": ["O -0.33 0.64 -0.83", "O 0.92 0.22 -0.33", "La -0.59 -0.85 1.16", "Al 2.04 0.49 -1.61", "Al -0.71 2.09 0.22", "Al -0.63 -0.93 -1.99", "O -1.56 1.03 1.56", "O -1.71 -2.65 1.50", "O 1.53 -1.04 1.57", "O -2.17 -0.99 -0.78", "O 0.21 -2.19 -0.77", "Al 1.87 -2.25 0.11", "Al 1.90 0.54 2.35", "O -2.19 -0.79 3.55", "O 0.31 0.46 3.56", "O 0.14 -2.34 3.57", "Al -3.02 -2.33 0.11", "Al -3.08 0.56 2.38"]}, "Bader_charges_and_volumes_in_HSE06": "La +2.11 e and 14.5 Å³; O -0.91 e and 9.0 Å³; O -0.81 e and 8.5 Å³", "elastic_dipole_eV": {"HSE06": [54.8, 46.3, 28.8, 2.8, -1.5, -2.6], "DD-r²SCAN": [58.6, 49.4, 30.4, 2.8, -1.6, -2.7], "r²SCAN": [55.1, 46.6, 29.0, 2.7, -1.5, -2.6]}, "relaxation_volume_Å3": {"HSE06": 26.6, "DD-r²SCAN": 26.4, "r²SCAN": 27.0}, "slopes_of_the_formation_energy": {"meV_per_%_of_biaxial_strain": {"(0 0 1)": {"HSE06": -872, "DD-r²SCAN": -933, "r²SCAN": -881}}, "meV_per_%_of_strain_under_uniaxial_stress": {"[1 0 0]": {"HSE06": -356, "DD-r²SCAN": -384, "r²SCAN": -360}, "[0 1 0]": {"HSE06": -307, "DD-r²SCAN": -330, "r²SCAN": -312}, "[1 1 0]": {"HSE06": -254, "DD-r²SCAN": -274, "r²SCAN": -259}}}}, {"charge": -2, "net_spin_μB": 0, "structure_in_HSE06": {"point_group_within_0.1_Å": "1", "in_words": "One La has 3 O at 2.15 to 2.18 Å, 3 O at 2.46 to 2.51 Å, 3 O at 2.76 to 2.89 Å and 5 Al at 3.02 to 3.09 Å, and lies 0.57 Å from a site of Al, which in the perfect crystal has 6 neighbours at a mean 1.91 Å. One O lies between the sites, with 4 Al at 1.85 to 1.90 Å and 3 O at 2.19 to 2.22 Å. One O lies between the sites, with 3 Al at 1.82 to 1.86 Å and 1 Al at 2.10 Å. A site of O, which in the perfect crystal has 4 neighbours at a mean 1.91 Å, is empty, with 2 Al at 1.60 to 1.72 Å and 2 Al at 1.97 to 2.01 Å from its middle. The host's other largest moves are O by 0.59 Å, O by 0.52 Å, O by 0.44 Å and O by 0.44 Å.", "nearest_atoms_Å": ["O -0.49 -1.13 1.09", "O -1.25 -0.48 -0.85", "La 2.40 2.08 -0.26", "Al 0.01 -1.81 -0.56", "Al -2.24 -0.58 0.69", "Al -0.05 0.76 -1.44", "Al 0.06 0.62 1.49", "Al -0.06 -1.89 2.78", "O 1.18 0.30 0.05", "Al -2.17 -0.60 -2.74", "O 1.48 4.00 0.04", "O 4.53 2.06 0.01", "O 1.21 -0.53 2.40", "O -1.85 -2.12 2.54", "O 3.24 0.84 -2.21", "O 0.91 2.11 -2.23", "O 3.16 3.49 -2.20", "O 3.23 0.77 2.03", "O 0.84 2.23 2.09", "O 3.33 3.50 2.08"]}, "Bader_charges_and_volumes_in_HSE06": "La +2.10 e and 14.7 Å³; O -1.72 e and 10.0 Å³; O -1.71 e and 10.3 Å³", "elastic_dipole_eV": {"HSE06": [59.0, 60.7, 21.5, -4.0, 0.7, -2.0], "DD-r²SCAN": [62.8, 64.5, 23.5, -4.3, 0.7, -2.2], "r²SCAN": [59.3, 61.3, 21.8, -4.0, 0.7, -2.1]}, "relaxation_volume_Å3": {"HSE06": 28.7, "DD-r²SCAN": 28.6, "r²SCAN": 29.3}, "relaxation_volume_with_the_Fermi_level_at_the_conduction_band_Å3": {"HSE06": 12.3, "DD-r²SCAN": 12.5, "r²SCAN": 13.4}, "slopes_of_the_formation_energy": {"meV_per_%_of_biaxial_strain": {"(0 0 1)": {"HSE06": -1093, "DD-r²SCAN": -1161, "r²SCAN": -1104}}, "meV_per_%_of_strain_under_uniaxial_stress": {"[1 0 0]": {"HSE06": -379, "DD-r²SCAN": -406, "r²SCAN": -384}, "[0 1 0]": {"HSE06": -408, "DD-r²SCAN": -437, "r²SCAN": -417}, "[1 1 0]": {"HSE06": -362, "DD-r²SCAN": -385, "r²SCAN": -367}}}}], "levels": [{"transition": "(+1/0)", "above_the_valence_band_eV": {"HSE06": 1.42, "DD-r²SCAN": 2.37, "r²SCAN": 0.78}, "growth_of_its_distance_from_the_valence_band_meV_per_GPa": {"HSE06": -3, "DD-r²SCAN": -3, "r²SCAN": -2}, "growth_of_its_distance_from_the_conduction_band_meV_per_GPa": {"HSE06": 54, "DD-r²SCAN": 53, "r²SCAN": 51}}, {"transition": "(0/-2)", "above_the_valence_band_eV": {"HSE06": 4.29, "DD-r²SCAN": 5.38, "r²SCAN": 3.43}, "growth_of_its_distance_from_the_valence_band_meV_per_GPa": {"HSE06": 7, "DD-r²SCAN": 7, "r²SCAN": 7}, "growth_of_its_distance_from_the_conduction_band_meV_per_GPa": {"HSE06": 45, "DD-r²SCAN": 43, "r²SCAN": 43}}], "agreement_of_the_methods": "Each of the defect's volumes and slopes has 3 methods. Of the 20 that aren't close to zero, they agree on every sign, and their range is a median 7% of the largest size. They agree on the order of the charges' volumes.", "series_in_HSE06": {"hydrostatic_pressure": {"volume_change_%": [-1.5, 0.0, 1.5], "pressure_GPa": [3.99, 0.0, -3.74], "band_gap_eV": [8.369, 8.17, 7.973], "charge_+1": {"change_in_formation_energy_meV": [659, 0, -642], "the_same_at_the_conduction_band_meV": [858, 0, -839], "mean_distance_from_La_to_its_3_nearest_O_Å": [2.131, 2.139, 2.148], "mean_distance_from_O_to_its_1_nearest_O_Å": [1.303, 1.304, 1.305]}, "charge_0": {"change_in_formation_energy_meV": [650, 0, -633], "mean_distance_from_La_to_its_4_nearest_O_Å": [2.2, 2.209, 2.218], "mean_distance_from_O_to_its_1_nearest_O_Å": [1.401, 1.403, 1.406]}, "charge_-2": {"change_in_formation_energy_meV": [698, 0, -692], "mean_distance_from_La_to_its_3_nearest_O_Å": [2.151, 2.16, 2.169], "mean_distance_from_O_to_its_4_nearest_Al_Å": [1.872, 1.875, 1.879], "mean_distance_from_O_to_its_3_nearest_Al_Å": [1.833, 1.838, 1.844]}, "(+1/0)_above_the_valence_band_eV": [1.412, 1.42, 1.429], "(0/-2)_above_the_valence_band_eV": [4.318, 4.294, 4.265]}, "biaxial_strain_on_(0 0 1)": {"strain_%": [-2.0, -1.0, 0.0, 1.0, 2.0], "stress_GPa": [-13.01, -6.29, 0.0, 5.88, 11.37], "volume_change_per_unit_strain": 1.52, "band_gap_eV": [8.594, 8.408, 8.17, 7.843, 7.519], "rise_of_the_valence_top_beyond_its_mean_slope_meV": [222, 88, 0, -2, -6], "charge_+1": {"change_in_formation_energy_meV": [1792, 857, 0, -742, -1465], "the_same_at_the_conduction_band_meV": [2216, 1095, 0, -1069, -2116], "mean_distance_from_La_to_its_3_nearest_O_Å": [2.113, 2.126, 2.139, 2.153, 2.167], "mean_distance_from_O_to_its_1_nearest_O_Å": [1.302, 1.303, 1.304, 1.305, 1.305]}, "charge_0": {"change_in_formation_energy_meV": [1808, 888, 0, -857, -1684], "mean_distance_from_La_to_its_4_nearest_O_Å": [2.183, 2.196, 2.209, 2.222, 2.235], "mean_distance_from_O_to_its_1_nearest_O_Å": [1.399, 1.401, 1.403, 1.406, 1.408]}, "charge_-2": {"change_in_formation_energy_meV": [1732, 924, 0, -1086, -2149], "mean_distance_from_La_to_its_3_nearest_O_Å": [2.137, 2.149, 2.16, 2.172, 2.185], "mean_distance_from_O_to_its_4_nearest_Al_Å": [1.858, 1.863, 1.875, 1.882, 1.888], "mean_distance_from_O_to_its_3_nearest_Al_Å": [1.781, 1.793, 1.838, 1.857, 1.869]}, "(+1/0)_above_the_valence_band_eV": [1.436, 1.451, 1.42, 1.306, 1.201], "(0/-2)_above_the_valence_band_eV": [4.256, 4.312, 4.294, 4.179, 4.061]}, "uniaxial_stress_along_[1 0 0]_unless_another_is_named": {"strain_%": [-1.0, 0.0, 1.0], "stress_GPa": [-4.3, 0.0, 4.23], "volume_change_per_unit_strain": 0.53, "band_gap_eV": [8.242, 8.17, 8.053], "rise_of_the_valence_top_beyond_its_mean_slope_meV": [40, 0, 0], "charge_+1": {"direction": ["[1 1 0]", null, "[1 0 0]"], "change_in_formation_energy_meV": [249, 0, -301], "the_same_at_the_conduction_band_meV": [321, 0, -418], "mean_distance_from_La_to_its_3_nearest_O_Å": [2.135, 2.139, 2.144], "mean_distance_from_O_to_its_1_nearest_O_Å": [1.304, 1.304, 1.304]}, "charge_0": {"direction": ["[1 1 0]", null, "[1 0 0]"], "change_in_formation_energy_meV": [257, 0, -355], "mean_distance_from_La_to_its_4_nearest_O_Å": [2.203, 2.209, 2.215], "mean_distance_from_O_to_its_1_nearest_O_Å": [1.402, 1.403, 1.403]}, "charge_-2": {"direction": ["[1 1 0]", null, "[0 1 0]"], "change_in_formation_energy_meV": [287, 0, -416], "mean_distance_from_La_to_its_3_nearest_O_Å": [2.158, 2.16, 2.164], "mean_distance_from_O_to_its_4_nearest_Al_Å": [1.866, 1.875, 1.881], "mean_distance_from_O_to_its_3_nearest_Al_Å": [1.797, 1.838, 1.847]}, "(+1/0)_above_the_valence_band_eV": [1.428, 1.42, 1.367], "(0/-2)_above_the_valence_band_eV": [4.309, 4.294, 4.263]}}, "run_times": ["HSE06 relaxation and search for lower states of the perfect supercell, in the DFT code (190 atoms): 35 s on one H200.", "HSE06 relaxation and search for lower states, in the DFT code, 3 runs (191 atoms): 26 to 32 s each on one H100.", "HSE06 relaxations and searches for lower states under strain of the perfect supercell, in the DFT code (190 atoms): 43 s on one H100.", "HSE06 relaxations and searches for lower states under strain of the perfect supercell, in the DFT code, 4 runs (190 atoms): 38 to 74 s each on one H200.", "HSE06 relaxations and searches for lower states under strain, in the DFT code, 3 runs (191 atoms): 159 to 174 s each on one H100.", "DD-r²SCAN relaxation and search for lower states of the perfect supercell, in the DFT code (190 atoms): 36 s on one H200.", "DD-r²SCAN relaxation and search for lower states, in the DFT code, 3 runs (191 atoms): 39 to 51 s each on one H100.", "r²SCAN relaxation and search for lower states of the perfect supercell, in the DFT code (190 atoms): 118 s on 8 vCPUs (AMD EPYC).", "r²SCAN relaxation and search for lower states, in the DFT code, 3 runs (191 atoms): 129 to 355 s each on 8 vCPUs (AMD EPYC 9755)."]}